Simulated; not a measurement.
{"subject": "Segregation of Mg to the Σ5 (001) twist boundary of Cu (fcc)", "series": ["Guests at the Σ5 (001) twist boundary of Cu (fcc), in which the guest changes", "Mg at the grain boundaries of Cu (fcc), in which the boundary changes", "Mg at the Σ5 (001) twist boundary of fcc metals, in which the host changes"], "method": "Plane-wave PAW r²SCAN, at a cutoff of 450 eV, with no spin–orbit coupling, zero-point energy or entropy. The periodic cell has 150 sites and one guest for every 0.64 nm² of the boundary, 8.0 Å from its images. Its size is fixed, and its second boundary, whose atoms are held, is 14.6 Å away. The learned potential PET-MAD proposed forms at the boundary from 35 starts. r²SCAN relaxed 7 of those forms, mostly the likeliest to be lowest. The perfect crystal, in a cell of 108 sites, was searched likewise. The starts had the guest both on sites and in holes, and an atom that it replaces goes to the perfect crystal. The boundary has more symmetry than the whole cell, so some of the forms that were relaxed may be near copies. Only the lowest of any that match is listed. A guest beside a vacancy wasn't tried, and a large one may lie lower there. Relaxations ran to 0.015 eV/Å, looser than the program's default, on 6 k-points with a Gaussian smearing of 0.25 eV. Each energy is a single point on 33 k-points, at a smearing of 0.15 eV, with a search for lower electronic states, extrapolated to no smearing. In those the program solves a few k-points and interpolates to the rest, which isn't its default, and the search's trials take a coarser mesh. The other cells' meshes are about as dense. The other methods are such single points on r²SCAN's lowest structures, scaled to their own volume of Cu: PBEsol (360 eV, lengths × 0.9964) and RPBE (360 eV, lengths × 1.0269). Neighbours are an element's atoms up to 1.25 times as far as its nearest. A segregation energy is a form's energy less that of the guest's lowest form in the perfect crystal, so a negative one means that the boundary binds it. Whether the guest would dissolve or precipitate isn't tested.", "known_errors": "In our tests on 14 cases in metals, twice the area moved the lowest segregation energy by 0.04 eV on average (6% of the mean size, and at most 0.20 eV), and the change in the work of separation by 0.05 eV on average (5% of the mean size, and at most 0.39 eV). Harder searches on other potentials found a form over 0.05 eV lower, in the bulk or at the boundary, in none of 40 random cases, and on the faces in 1 of 40.", "lab_check": "This sort missed its lab check, of segregation energies in metals. Differences between guests' enthalpies in one metal were off by 0.43 eV, or 139% of their measured size. The median of three of our higher-energy boundaries stood for a polycrystal. Ours is the lowest site's energy at 0 K, while a measurement is made hot, and averages over many sites.", "clean_boundary": {"method": "r²SCAN", "crystal": "fcc", "sigma": 5, "disorientation_deg": 36.87, "energy_J_m2": 0.824, "excess_volume_A": 0.3, "work_of_separation_J_m2": 2.66, "roomiest_hole_radius_A": 1.87, "roomiest_hole_radius_in_the_bulk_A": 1.79, "repeat_in_coincidence_cells": 1, "found_by": "A search of 11,328 trials on interatomic potentials, ranked by the learned PET-MAD, varied the grains' slide, the boundary's number of atoms and its repeat, at the crystal's composition. r²SCAN relaxed the lowest candidates, and this is the lowest of those that ended soundly, or the simplest that ties with it. Another form lies within 3% of its energy."}, "in_the_perfect_crystal": [{"form": "in place of Cu", "r²SCAN": {"site_without_the_guest": {"neighbours": "12 Cu at a mean 2.53 Å", "Voronoi_volume_A3": 11.4}, "guest_to_neighbours_A": {"Cu": [2.58, 2.58, 2.58, 2.58, 2.58, 2.58, 2.58, 2.58, 2.58, 2.58, 2.58, 2.58]}, "guest_Voronoi_volume_A3": 12.2, "largest_move_of_the_host_A": 0.05, "guest_Bader_charge_e": 1.59}}], "at_the_boundary": [{"form": "in place of Cu, 0.9 Å from the plane (the roomiest site)", "r²SCAN": {"site_without_the_guest": {"neighbours": "12 Cu at a mean 2.62 Å", "Voronoi_volume_A3": 13.0}, "guest_to_neighbours_A": {"Cu": [2.67, 2.67, 2.67, 2.68, 2.68, 2.68, 2.68, 2.68, 2.69, 2.69, 2.69, 2.7]}, "guest_Voronoi_volume_A3": 13.9, "largest_move_of_the_host_A": 0.09, "guest_Bader_charge_e": 1.59, "segregation_energy_eV": -0.47}}, {"form": "in place of Cu, 1.1 Å from the plane", "r²SCAN": {"site_without_the_guest": {"neighbours": "10 Cu at a mean 2.51 Å", "Voronoi_volume_A3": 12.2}, "guest_to_neighbours_A": {"Cu": [2.44, 2.56, 2.6, 2.6, 2.62, 2.65, 2.65, 2.66, 2.72, 2.77, 2.92]}, "guest_Voronoi_volume_A3": 13.8, "largest_move_of_the_host_A": 0.25, "guest_Bader_charge_e": 1.58, "segregation_energy_eV": -0.25}}, {"form": "in place of Cu, 2.9 Å from the plane (the tightest site)", "r²SCAN": {"site_without_the_guest": {"neighbours": "12 Cu at a mean 2.52 Å", "Voronoi_volume_A3": 11.3}, "guest_to_neighbours_A": {"Cu": [2.58, 2.58, 2.58, 2.58, 2.58, 2.58, 2.58, 2.58, 2.62, 2.62, 2.62, 2.62]}, "guest_Voronoi_volume_A3": 12.3, "largest_move_of_the_host_A": 0.15, "guest_Bader_charge_e": 1.59, "segregation_energy_eV": 0.02}}], "lowest_form": {"segregation_energy_eV": {"r²SCAN": -0.47, "PBEsol": -0.5, "RPBE": -0.41}, "agreement": "The methods agree on the sign. In r²SCAN, PBEsol and RPBE the boundary binds the guest. They span 0.09 eV, or 18% of the largest."}, "cohesion": {"method": "The cell is parted at the weakest cut that was found for the clean boundary (others may be as weak) by 13 Å of vacuum, with a dipole correction, and relaxed. The change in the work of separation is the guest's energy on the faces less that in its lowest form at the boundary (Rice and Wang's measure), so a positive one strengthens it and a negative one embrittles it. This is ideal brittle parting, with no plasticity, and it matters only as far as the guest gathers there. r²SCAN relaxed 2 of the potential's forms on the faces.", "lab_check": "This sort passed its lab check, of the sign of a guest's effect on cohesion in metals. Most of those measurements are loose, and the size of the change is unchecked.", "with_the_guest_in_its_lowest_form_on_or_just_under_either_face": {"form": "in place of Cu, 0.4 Å beyond the outermost plane of a face", "r²SCAN": {"site_without_the_guest": {"neighbours": "8 Cu at a mean 2.51 Å"}, "guest_off_that_site_A": 0.41, "guest_to_neighbours_A": {"Cu": [2.68, 2.68, 2.68, 2.68, 2.75, 2.75, 2.75, 2.75]}, "largest_move_of_the_host_A": 0.13, "guest_Bader_charge_e": 1.47, "change_in_work_function_eV": -0.24, "segregation_energy_eV": -0.81}, "change_in_work_of_separation_eV_per_guest": {"r²SCAN": -0.34, "PBEsol": -0.36, "RPBE": -0.11}, "at_this_coverage": {"r²SCAN": {"J_m2": -0.09, "percent_of_the_clean_work": -3.2}}, "agreement": "The methods agree on the sign. In r²SCAN, PBEsol and RPBE it lowers the work of separation of the boundary. They span 0.25 eV, or 69% of the largest."}, "with_the_guest_left_where_that_cut_finds_it": "the same form"}, "structure": {"about": "The lowest form at the boundary, relaxed in r²SCAN, in Å, from the guest outwards. The boundary is normal to z.", "cell": [[5.654, 5.654, 0.0], [-5.654, 5.654, 0.0], [-2.822, -0.526, 27.417]], "atoms": "Mg 0.00 0.00 0.00; Cu 0.52 1.70 -1.99; Cu 0.56 -1.70 1.99; Cu -1.72 0.51 -1.99; Cu -1.70 -0.55 1.99; Cu 1.71 -0.53 -1.99; Cu 1.70 0.56 1.99; Cu -0.55 1.70 1.99; Cu -0.52 -1.72 -1.99; Cu -1.20 -2.40 0.20; Cu -2.40 1.21 0.20; Cu 2.40 -1.20 0.20; Cu 1.20 2.41 0.19; Cu -3.28 -1.10 0.20; Cu 1.10 -3.28 0.20; Cu 3.28 1.10 0.20; Cu -1.10 3.29 0.21; Cu 0.00 -0.01 -3.75; Cu 0.00 0.00 3.76; Cu 2.83 2.82 -1.76; Cu 2.82 -2.83 -1.76; Cu -0.51 3.98 -1.96; Cu 3.98 0.50 -1.96; Cu -2.83 -2.82 2.02; Cu -3.99 -0.52 -1.97; Cu -0.57 -3.99 1.96; Cu 0.51 -4.00 -1.96; Cu -2.83 2.83 2.02; Cu -3.99 0.58 1.96; Cu 4.00 -0.57 1.96; Cu 0.57 4.00 1.96; Cu -1.16 2.26 -3.71; Cu 2.27 1.15 -3.71; Cu -2.28 -1.17 -3.71; Cu 1.16 -2.29 -3.71; Cu -1.13 -2.26 3.77; Cu -2.27 1.13 3.77; Cu 2.27 -1.13 3.77; Cu 1.13 2.27 3.77; Cu 1.15 3.38 -3.72; Cu -3.40 1.14 -3.72; Cu 3.39 -1.16 -3.72; Cu -1.15 -3.41 -3.72; Cu 1.12 -3.40 3.77; Cu -3.40 -1.12 3.77; Cu 3.40 1.12 3.77; Cu -1.12 3.41 3.77; Cu 5.65 0.00 -0.01; Cu 0.56 1.69 -5.50; Cu -1.70 0.55 -5.50; Cu 1.70 -0.58 -5.50; Cu -0.57 -1.71 -5.50; Cu -1.69 -0.56 5.54; Cu 1.70 0.57 5.54; Cu -0.56 1.70 5.54; Cu 0.57 -1.69 5.55; Cu 5.65 -0.01 -3.77; Cu -5.65 0.00 3.77; Cu -0.57 3.94 -5.52; Cu 3.95 0.55 -5.52; Cu -3.95 -0.58 -5.52; Cu 2.82 2.81 -5.52; Cu 0.56 -3.96 -5.52; Cu 2.82 -2.84 -5.52; Cu -2.83 -2.82 5.54; Cu -2.83 2.83 5.54; Cu -0.56 -3.95 5.55; Cu -3.96 0.57 5.55; Cu 3.96 -0.56 5.55; Cu 0.57 3.96 5.56; Cu 0.00 -0.01 -7.29; Cu 0.00 0.01 7.33; Cu -1.13 2.24 -7.30; Cu 2.26 1.12 -7.30; Cu -2.26 -1.14 -7.30; Cu 1.13 -2.27 -7.30; Cu -2.26 1.13 7.32; Cu 1.13 2.26 7.33; Cu -1.14 -2.26 7.33; Cu 2.27 -1.13 7.33; Cu 1.13 3.38 -7.30; Cu 3.39 -1.15 -7.30; Cu -3.39 1.12 -7.30; Cu -1.13 -3.41 -7.30; Cu 3.39 1.14 7.32; Cu -3.38 -1.13 7.33; Cu 1.13 -3.39 7.33; Cu -1.14 3.39 7.33; Cu 5.65 -0.01 -7.29; Cu 0.57 -1.69 9.06; Cu -1.69 0.55 -9.08; Cu 1.69 -0.58 -9.08; Cu -0.57 -1.71 -9.08; Cu -5.65 0.01 7.34; Cu 0.56 1.68 -9.09; Cu -0.59 1.69 9.13; Cu -1.70 -0.54 9.13; Cu 1.72 0.58 9.13; Cu 0.57 3.96 9.06; Cu -0.57 3.94 -9.08; Cu 2.82 2.81 -9.08; Cu 3.96 0.55 -9.08; Cu -3.96 -0.58 -9.08; Cu 2.82 -2.84 -9.08; Cu 0.56 -3.97 -9.09; Cu -3.93 0.58 9.13; Cu -2.82 2.81 9.13; Cu 3.95 -0.54 9.13; Cu -0.59 -3.96 9.13; Cu -2.82 -2.85 9.13; Cu 0.07 -0.02 10.85; Cu 0.00 -0.02 -10.87; Cu -1.11 -2.19 10.85; Cu 1.06 2.28 10.86; Cu -2.26 -1.15 -10.86; Cu 2.24 -1.20 10.86; Cu -1.14 2.25 -10.87; Cu 2.27 1.11 -10.87; Cu 1.13 -2.27 -10.87; Cu -2.26 1.14 11.08; Cu 1.06 -3.37 10.86; Cu 3.39 -1.15 -10.86; Cu -3.38 1.11 -10.87; Cu 1.13 3.39 -10.87; Cu -3.41 -1.20 10.86; Cu -1.11 3.46 10.85; Cu 4.52 2.25 -10.87; Cu -2.26 -4.51 11.08; Cu -5.59 -0.02 10.85; Cu 5.65 -0.02 -10.87; Cu 0.57 1.68 -12.61; Cu -1.71 0.52 -12.67; Cu -0.59 -1.70 -12.67; Cu 1.72 -0.59 -12.67; Cu 0.57 -1.68 12.79; Cu -0.58 0.66 13.01; Cu 0.57 -3.97 -12.61; Cu 1.73 1.65 13.02; Cu 3.95 0.52 -12.67; Cu -0.59 3.95 -12.67; Cu 2.84 -2.82 -12.67; Cu 2.84 2.83 -12.67; Cu -2.75 -0.52 13.01; Cu 2.90 -0.52 13.01; Cu -1.76 -2.83 13.01; Cu -1.76 2.83 13.01; Cu -3.93 1.65 13.02; Cu 1.72 5.06 -12.67; Cu -5.09 -1.68 12.79; Cu -0.58 -5.00 13.01"}, "run_times": ["relaxations with the learned potential PET-MAD, which propose the guest's sites, 3 runs (108 to 150 atoms): 161 to 312 s each on 16 vCPUs (AMD EPYC).", "r²SCAN relaxation, 4 runs (108 to 109 atoms): 95 to 590 s each on 8 vCPUs (AMD EPYC).", "r²SCAN single point, with a search for lower electronic states, in the DFT code, 10 runs (108 to 150 atoms): 354 to 3,171 s each on 16 vCPUs (AMD EPYC, Intel Xeon).", "r²SCAN single point, with a search for lower electronic states, in the DFT code (108 atoms): 30 s on one H200.", "PBEsol stresses of the perfect crystal, for its lattice, in the DFT code (1 atoms): 4 s on 16 vCPUs (AMD EPYC).", "PBEsol single point, with a search for lower electronic states, in the DFT code, 2 runs (108 atoms): 319 to 541 s each on 8 vCPUs (AMD EPYC).", "RPBE stresses of the perfect crystal, for its lattice, in the DFT code (1 atoms): 5 s on 16 vCPUs (AMD EPYC).", "RPBE single point, with a search for lower electronic states, in the DFT code, 2 runs (108 atoms): 466 to 658 s each on 8 vCPUs (AMD EPYC).", "r²SCAN relaxation (150 atoms): 11 s on one H200.", "r²SCAN relaxation, 9 runs (150 atoms): 99 to 406 s each on 16 vCPUs (AMD EPYC, Intel Xeon, Intel Xeon 6975P-C).", "PBEsol single point, with a search for lower electronic states, in the DFT code, 2 runs (150 atoms): 34 to 38 s each on one H100.", "PBEsol single point, with a search for lower electronic states, in the DFT code (150 atoms): 820 s on 16 vCPUs (AMD EPYC).", "RPBE single point, with a search for lower electronic states, in the DFT code, 2 runs (150 atoms): 27 to 34 s each on one H100.", "RPBE single point, with a search for lower electronic states, in the DFT code (150 atoms): 862 s on 16 vCPUs (AMD EPYC).", "r²SCAN relaxation, 3 runs (150 atoms): 13 to 14 s each on one H100.", "r²SCAN single point, with a search for lower electronic states, in the DFT code (150 atoms): 74 s on one H100.", "PBEsol single point, with a search for lower electronic states, in the DFT code (150 atoms): 29 s on one H200.", "RPBE single point, with a search for lower electronic states, in the DFT code (150 atoms): 31 s on one H200."]}